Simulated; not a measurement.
{"formula": "ScMn6As4", "space_group": "P-6m2", "property": "Bader charges", "method": {"name": "r²SCAN, with Bader's analysis of the density", "program": "our DFT code", "known_error": "In our tests on over 100 crystals, our DFT code's and VASP's mean charges of an element differed by 0.01 e in the median, and by about 0.3 e at most, in perchlorates, where our DFT code's match a calculation with all the electrons."}, "notes": ["Sites are numbered by element in the order of the structure's list, and are given only where an element's atoms differ by 0.05 e or more.", "A range is over the atoms of one site, which the magnetic order or its distortion makes unlike.", "A Bader charge is not an oxidation state: in a salt it's usually smaller, and in an alloy it also counts how the atoms share the space.", "Our own script averages the atoms' charges, and gives any maximum of the density on a bond between two like atoms of a non-metal or metalloid to those atoms.", "Electrons between the atoms, as in an electride, count as an atom's unless the density has a maximum there.", "The remaining notes are on the crystal's structure and ground state.", "r²SCAN can give a metal moments that are too large, or that the real one lacks, and can choose the wrong order.", "r²SCAN's large moments on Mn made several metals' volumes over 5% too large in our tests."], "caution": "The crystal's structure or ground state is in some doubt; see the notes after the results.", "structure": {"cell": {"a": 7.456, "c": 3.704}, "sites": [["Sc", "1a", 0, 0, 0], ["Mn", "3j", 0.5372, 0.4628, 0], ["Mn", "3k", 0.2021, 0.7979, 0.5], ["As", "1c", "1/3", "2/3", 0], ["As", "3k", 0.8273, 0.1727, 0.5]], "relaxed_in": "r²SCAN", "starting_structure": "a guess, made by putting other elements into a known structure and scaling its cell"}, "values": {"mean_charges_e": {"Sc": 1.6, "Mn": 0.65, "As": -1.38}, "charges_of_unlike_sites_e": {"Mn1": {"from": 0.72, "to": 0.78}, "Mn2": 0.54, "As1": -1.41, "As2": -1.37}, "mean_basin_volumes_Å3": {"Sc": 11.8, "Mn": 12.7, "As": 22.6}}, "ground_state": {"method": "r²SCAN", "program": "our DFT code", "energy_above_hull_meV_per_atom": 59, "magnetic_order": "ferrimagnetic"}, "notes_on_the_results": {"notes": ["The remaining notes are on the crystal's structure and ground state.", "A non-collinear magnetic order, of which none was calculated, is likely to be lower.", "In its magnetic order, a distortion strains the crystal by up to 0.2% and shifts atoms by up to 0.09 Å, which is averaged out in the structure that is given."]}, "run_times": {"this_property": ["Our DFT code, r²SCAN single point with Bader charges (11 atoms, 540 k-points, spin-polarised): 63 s on 16 vCPUs (AMD EPYC)."]}}